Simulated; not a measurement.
{"title": "Diffusion of Al through WSi₂, as an interstitial", "series": ["Al in silicides, between the sites", "Guests in WSi₂, between the sites"], "method": "Plane-wave PAW DFT in our DFT code, in a neutral periodic cell of the ideal crystal, of fixed size, at 0 K, with no zero-point energy or spin–orbit coupling. The learned potential PET-OMat-S 1.0 proposed starting structures, and gives none of the values. r²SCAN relaxed them with quicker settings: a 2×2×2 k-mesh, a smearing of 0.2 eV, coarser grids, larger cores for a host's late metals, and plane waves that fade out around 390 eV. r²SCAN's energies are single points at those structures, on a 5×5×5 mesh (interpolated from a coarser one) with that cutoff at 390 eV and a search for lower electronic and magnetic states, and are extrapolated from a smearing of 0.1 eV to none. PBEsol, RPBE and optB86b-vdW gave single points on the coarse mesh, with spin only where r²SCAN has moments and with those structures stretched to each one's own lattice, and take r²SCAN's correction for the mesh.", "search": "The potential found 7 forms and tried 67 paths between them. r²SCAN then made 13 relaxations, screened the saddles that could matter by single points, and made 8 climbing-image elastic bands, from bent starts. No saddle's vibrations were calculated. The search lets the guest push out a host atom that stays near, but adds no other defect to the ideal crystal. This is diffusion through the perfect lattice, while in a real film grain boundaries are often much faster.", "definitions": "The migration barrier is the highest saddle of the lowest path found on which the guest can travel without end, over the defect's lowest form. The highest saddle over the guest's own element is the solution energy plus the barrier. The guest comes from face-centred cubic Al. A relaxation volume is by how much the defect would swell the crystal at a fixed shape (which the bulk modulus also assumes), and directions are on the conventional cell's three axes.", "known_errors": "Interstitials' barriers in compounds haven't been checked against measurements. In tests, a final mesh 1.6 times as dense moved 9 barriers by 0.01 eV on average (0.4% of their size, and 0.03 eV at most), and 21 vacancies' formation energies by 0.03 eV on average (1.4% of their size, and 0.13 eV at most). Cells of twice the size moved 14 barriers by 0.09 eV on average (3.0% of their size, and 0.39 eV at most), and 12 vacancies' formation energies by 0.07 eV on average (2.3% of their size, and 0.29 eV at most). VASP in our DFT code's place moved 7 barriers by 0.01 eV on average (0.3% of their size, and 0.02 eV at most), and 4 vacancies' formation energies by 0.01 eV on average (0.3% of their size, and 0.02 eV at most). The search can miss a lower path or form. Of 53 routes that a test searched again, twice as hard and with other potentials, 4 ended with a saddle or a resting form over 0.1 eV lower, and 2 with one that much higher, by up to 23% of the barrier. ", "host": {"name": "WSi₂", "structure": "tetragonal MoSi₂ type", "space_group": "I4/mmm (139)", "r²SCAN lattice constants, Å": [3.212, 3.212, 7.804], "r²SCAN bulk modulus, GPa": 234, "supercell": "192 sites, at least 15.03 Å from their images", "formation energy, eV per atom": {"r²SCAN": -0.31, "PBEsol": -0.45, "RPBE": -0.3, "optB86b-vdW": -0.31}, "r²SCAN mean Bader charges, e": {"W": 0.09, "Si": -0.04}, "r²SCAN chemical potentials, in eV from the pure elements'": {"W-rich": {"W": 0.0, "Si": -0.47}, "Si-rich": {"W": -0.94, "Si": 0.0}}}, "values": {"migration barrier, eV": {"r²SCAN": 1.0, "PBEsol": 0.92, "RPBE": 0.9, "optB86b-vdW": 0.86}, "solution energy, eV": {"r²SCAN": 5.85, "PBEsol": 5.97, "RPBE": 5.67, "optB86b-vdW": 5.65}, "highest saddle over the guest's own element, eV": {"r²SCAN": 6.85, "PBEsol": 6.88, "RPBE": 6.57, "optB86b-vdW": 6.51}, "directions": "That barrier is for travel within the (0 0 1) plane or any equivalent.", "migration barrier in all three dimensions (an upper bound), eV": {"r²SCAN": 3.67, "PBEsol": 3.59, "RPBE": 3.39, "optB86b-vdW": 3.36}, "agreement": "r²SCAN, PBEsol, RPBE and optB86b-vdW put the migration barrier from 0.86 to 1.00 eV, a spread of 14% of r²SCAN's value."}, "rates": {"about": "Each is log₁₀ of a rate in s⁻¹, as ν exp(−E/kT) with that functional's energy. ν is 6.9 THz, the frequency in a sine-shaped well of the limiting hop's r²SCAN height, length and mass. That leaves out the entropy and the number of equivalent hops, which can add two or more decades, and an error of 0.1 eV is 0.75 decades at 400 °C.", "one interstitial's passages over the highest saddle": {"100 °C": {"r²SCAN": -0.6, "PBEsol": 0.5, "RPBE": 0.7, "optB86b-vdW": 1.2}, "400 °C": {"r²SCAN": 5.4, "PBEsol": 6.0, "RPBE": 6.1, "optB86b-vdW": 6.4}, "800 °C": {"r²SCAN": 8.2, "PBEsol": 8.5, "RPBE": 8.6, "optB86b-vdW": 8.8}}}, "the lowest form, in r²SCAN": {"form": "The guest is on a site of Si, 0.1 Å from its centre. An atom of Si (3.7 Å from the guest) lies off the sites, 2.18 Å from an atom of Si.", "guest's nearest atoms' distances, Å": {"Si": [2.49, 2.55, 2.58, 2.63, 2.68, 3.14, 3.14], "W": [2.59, 2.66, 2.66, 2.68, 2.71]}, "guest's moment, μB": 0.0, "relaxation volume, Å³": 20.8, "atoms around the guest (x y z from it, Å)": "Si 1.20 1.68 -1.39; Si 0.05 0.07 2.55; Si -1.57 -1.55 -1.34; W -1.58 -1.57 1.31; Si 1.60 -1.58 -1.37; W 1.65 -1.60 1.33; W -1.57 1.71 1.30; Si -1.60 1.68 -1.33; W 0.02 0.04 -2.68; W 1.68 1.71 1.27; Si 0.04 -3.14 0.00; Si -3.14 0.07 0.00; Si 3.24 -0.37 0.05; Si 0.00 3.34 0.02"}, "the highest saddle, in r²SCAN": {"on a hop in which": "an atom of Si moves 1.36 Å and the guest moves 1.32 Å", "guest's nearest atoms' distances, Å": {"Si": [2.22, 2.22, 2.26, 2.26], "W": [2.48, 2.48, 2.55, 2.78]}, "guest's Bader charge, e": 2.03, "guest's Bader volume, Å³": 4.3, "guest's moment, μB": 0.0, "relaxation volume, Å³": 22.2, "atoms around the guest (x y z from it, Å)": "Si -0.29 1.99 -0.93; Si -0.29 -1.99 -0.93; Si 2.24 0.00 0.27; Si -2.20 0.00 0.53; W -0.29 -1.68 1.80; W -0.29 1.68 1.80; W 1.40 0.00 -2.13; W -1.84 0.00 -2.09; Si 1.34 0.00 2.97"}, "path": {"about": "Energies here are r²SCAN's with the quicker settings, over form A, which is the lowest with the final ones. These hops can be repeated without end, and each round advances the guest by 2.27 Å along [1 -1 0] on average.", "forms": {"A": {"energy, eV": 0.0, "form": "The guest is on a site of Si, 0.1 Å from its centre. An atom of Si (3.7 Å from the guest) lies off the sites, 2.18 Å from an atom of Si."}, "B": {"energy, eV": 0.02, "form": "The guest is on a site of Si, 0.48 Å from its centre. An atom of Si (2.2 Å from the guest) lies off the sites, 2.17 Å from an atom of Si."}, "C": {"energy, eV": 0.86, "form": "The guest lies off the sites, 1.74 Å from the nearest."}}, "hops": [{"from": "B", "to": "C", "in which": "an atom of Si moves 1.36 Å and the guest moves 1.32 Å", "top, eV": 1.0}, {"from": "C", "to": "B", "in which": "an atom of Si moves 1.36 Å and the guest moves 1.32 Å", "top, eV": 1.0}, {"from": "B", "to": "A", "in which": "an atom of Si moves 1.35 Å and an atom of Si moves 1.34 Å", "top, eV": 0.41}, {"from": "A", "to": "A", "in which": "an atom of Si moves 1.36 Å and an atom of Si moves 1.36 Å", "top, eV": 0.44}, {"from": "A", "to": "B", "in which": "an atom of Si moves 1.35 Å and an atom of Si moves 1.34 Å", "top, eV": 0.41}]}, "run_times": ["r²SCAN relaxation of the perfect supercell, in our DFT code (192 atoms): 130 s on 16 vCPUs (AMD EPYC).", "r²SCAN single points at the full cutoff, on the fine mesh with a search for lower electronic states, and on the coarse mesh, in our DFT code, 5 runs (192 to 193 atoms): 914 to 1,074 s each on 32 vCPUs (AMD EPYC).", "single points in PBEsol, RPBE, optB86b-vdW, in our DFT code, 2 runs (192 to 193 atoms): 189 to 1,797 s each on 8 vCPUs (AMD EPYC, Intel Xeon).", "relaxations of a reference crystal or molecule in each functional, in our DFT code, 8 runs (1 to 8 atoms): 4 to 53 s each on 8 vCPUs (AMD EPYC).", "a search for forms and paths with the learned potential PET-OMat-S 1.0, which only proposes structures (193 atoms): 1,348 s on 8 vCPUs (AMD EPYC).", "a stretch of the search for the lowest path, which is many r²SCAN relaxations and elastic bands, in our DFT code, 3 runs (193 atoms): 2,574 to 3,635 s each on 16 vCPUs (AMD EPYC, Intel Xeon)."]}